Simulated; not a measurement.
{"formula": "Sc3TaO7", "space_group": "Cmcm", "property": "lattice thermal conductivity", "of": {"temperature_K": 300}, "method": {"name": "harmonic phonons by finite displacements in r²SCAN", "program": "Our DFT code for the forces and phonopy 4.13 for the interpolation, with our own scripts for the force constants and sums", "known_error": "In our tests of r²SCAN, 11 of 136 crystals with a measured structure had an imaginary mode, and in 7 crystals whose lowest mode was at 20i to 73i cm⁻¹, VASP's lay within 9 cm⁻¹ of it."}, "notes": ["Wavevectors q are in the reciprocal axes of the conventional cell. After ≡ comes the shortest equivalent one.", "The values leave out spin–orbit coupling.", "The remaining notes are on the crystal's structure and ground state.", "In a wide-gap oxide of Ti, V, Nb, Ta, Mo or W, the gap in r²SCAN is typically 0 to 15% below the measured edge of absorption, by our tests."], "caution": "Some of these results are doubtful; see the notes after them.", "values": {"conductivity_W_per_m_K": null}, "structure": {"cell": {"a": 7.063, "b": 9.992, "c": 7.141}, "sites": [["Sc", "4a", 0, 0, 0], ["Sc", "8g", 0.2309, 0.2644, 0.25], ["Ta", "4b", 0, 0.5, 0], ["O", "4c", 0, 0.1425, 0.25], ["O", "4c", 0, 0.4186, 0.25], ["O", "4c", 0, 0.8724, 0.25], ["O", "16h", 0.2055, 0.3725, 0.5392]], "relaxed_in": "r²SCAN", "starting_structure": "a guess, made by putting other elements into another crystal's structure, and relaxing or resizing it with learned potentials"}, "ground_state": {"method": "r²SCAN", "program": "our DFT code", "energy_above_hull_meV_per_atom": 108, "magnetic_order": "none"}, "notes_on_the_results": {"notes": ["No conductivity was calculated, since the Boltzmann equation needs every phonon to be real.", "There are imaginary modes at 6 of the 6 wavevectors that were calculated. The lowest calculated mode is 163i cm⁻¹ at the zone-boundary point q = (1, 0, 0) ≡ (0, 1, 0). It has 65% of its kinetic energy on Sc and 34% on O, and moves the atoms mostly along a. Sc moves furthest. So the crystal would distort at 0 K, unless zero-point motion prevents it. Heat can make such a structure stable, which harmonic phonons can't show.", "The remaining notes are on the crystal's structure and ground state.", "Another structure of this formula, one built by analogy with a form of Y₃TaO₇, in space group C222_1, lies 13 meV per atom below the crystal."]}, "run_times": {"this_property": ["Our DFT code, r²SCAN single point (22 atoms, 4×4×4 k-mesh): 23 s on 4 vCPUs (AMD EPYC).", "Our DFT code, r²SCAN single point, 92 runs: from 13 s (22 atoms, 4×4×4 k-mesh) to 32 s (44 atoms, 32 k-points) on 16 vCPUs (AMD EPYC), summing to 31 min.", "Our DFT code, r²SCAN DFPT permittivity and Born charges with their ground state (22 atoms, 48 k-points, further k-points of its own for the field's response): 22 s on 16 vCPUs (AMD EPYC).", "phonopy, phonon spectrum and thermal properties from given force constants (22 atoms): 4 s on 4 vCPUs (AMD EPYC).", "phonopy, phonon density of states from given force constants (22 atoms): 2 s on 4 vCPUs (AMD EPYC).", "Together these used 8.5 vCPU-hours."]}}